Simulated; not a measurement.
{"formula": "Na2RuH2F8", "space_group": "C2/m", "property": "orbital make-up of the electronic states", "method": {"name": "r²SCAN, with Löwdin's projections of the states", "program": "our DFT code", "known_error": "In our tests on 61 crystals, our DFT code and VASP agreed within 0.05 eV on a centre and 1 point on a share nine times in ten, but another choice of orbitals often changes a share by 10 to 60% of itself, and typically moves a centre by 0.1 eV, or by 0.3 for an early metal's d and 0.7 for a metal's p."}, "notes": ["Our DFT code projects the states on free atoms' orbitals, made orthogonal by Löwdin's method, and our own script averages over energy, so counts and shares are approximate.", "A shell's centre is the mean energy of the middle 80% of its filled states, over all its element's atoms, and its marks are the means around their 10% and 90% points. Its count includes its share of the bonds, so a formally empty shell has one too.", "What a shell has below the lowest energy that is counted, as in the 2s bands of N, O and F, is left out, so its count can be short.", "Energies are from the valence-band top, and states are counted down to −12 eV. A shell may have gaps between its marks, so its centre is a mean and needn't be a level. Weight in a distant band can pull a mark far out, and the centre too.", "The shares of the highest filled and the lowest empty state are means over any states that are degenerate with them. Those within 0.3 eV can differ, since a flatter band nearby can outweigh that state.", "The rest of the states lies in shells that aren't named, such as most elements' outer s, or in no orbital, as between the atoms. Most metals' empty p shells aren't projected on, so their neighbours' counts and shares take in part of that weight.", "The remaining notes are on the crystal's structure and ground state.", "r²SCAN can choose the wrong magnetic order, or give one to a crystal that really has none."], "caution": "The crystal's structure or ground state is in some doubt; see the notes after the results.", "structure": {"cell": {"a": 7.397, "b": 8.005, "c": 5.46, "beta": 114.35}, "sites": [["Na", "4g", 0, 0.2647, 0], ["Ru", "2c", 0, 0, 0.5], ["H", "4i", 0.3525, 0, 0.2766], ["F", "4i", 0.1447, 0, 0.2693], ["F", "4i", 0.4672, 0, 0.2361], ["F", "8j", 0.1671, 0.1661, 0.7379]], "relaxed_in": "r²SCAN", "starting_structure": "a guess, made by putting other elements into another crystal's structure, and relaxing or resizing it with learned potentials"}, "values": {"filled_shells": {"Ru 4d": {"electrons_per_atom": 5.6, "centre_eV": -4.0, "lower_mark_eV": -7.1, "upper_mark_eV": -0.3}, "H 1s": {"electrons_per_atom": 0.3, "centre_eV": -8.49, "lower_mark_eV": -8.7, "upper_mark_eV": -7.6}, "F 2p": {"electrons_per_atom": 5.6, "centre_eV": -4.8, "lower_mark_eV": -7.2, "upper_mark_eV": -3.6}}, "shares_within_0.3_eV_of_the_valence_band_top_percent": {"Ru 4d": 72, "F 2p": 26, "the rest": 2}, "shares_within_0.3_eV_of_the_conduction_band_bottom_percent": {"Ru 4d": 75, "F 2p": 23, "the rest": 2}, "shares_of_the_highest_filled_state_percent": {"Ru 4d": 72, "F 2p": 27, "the rest": 1}, "shares_of_the_lowest_empty_state_percent": {"Ru 4d": 77, "F 2p": 21, "the rest": 2}}, "ground_state": {"method": "r²SCAN", "program": "our DFT code", "energy_above_hull_meV_per_atom": 0, "magnetic_order": "antiferromagnetic", "kind_of_order_is_decided_in_this_method": false}, "notes_on_the_results": {"notes": ["The remaining notes are on the crystal's structure and ground state.", "The magnetic order is undecided, since the lowest states are too close to rank with confidence.", "The gap depends on the order: in r²SCAN and on the same k-points, another state, with a net moment of 2.0 μB per formula unit, has a gap that is 0.08 eV narrower.", "Without a U, the gap in r²SCAN of a compound with moments on an open d shell can be several times too narrow.", "The ground state leaves out spin–orbit coupling, which is strong on Ru, and can change or remove the moments, and with them the order and any gap."]}, "run_times": {"this_property": ["Our DFT code, r²SCAN single point with density of states (26 atoms, 108 k-points, 726-point k-mesh for the density of states, spin-polarised): 76 s on 16 vCPUs (Intel Xeon)."]}}